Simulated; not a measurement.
{"series": "Adsorption of the methylaluminium chlorides on hydroxylated monoclinic HfO₂(-111), with 2.3 terminal OH and 2.3 bridging OH per nm²", "what_changes": "the number of Cl", "about": "These values are gathered from the members' own records, and the series may have further members that aren't given here. A pair of members is compared in the methods that have both. The methods disagree on it if two put it in opposite orders, each by more than any stated margin, and it's otherwise too close to tell if one is within that margin. Signs are counted likewise. A percentage is null where the mean size is within the margin. Agreement between methods doesn't show that they're right.", "quantities": [{"quantity": "adsorption energy, in eV", "methods_and_checks": ["Plane-wave PAW DFT, with one adsorbate in a periodic slab's cell. A learned potential proposed the poses, r²SCAN+rVV10 relaxed the best, and the other functionals took its lowest structure, which they relaxed again on metals and left as it was elsewhere, so another form may be lower in them. Each value is for the lowest structure found in which the adsorbate stays whole, counted from the clean slab and the free adsorbate, and is negative for binding. A member that reacted in every start, or in effect in its lowest structure, is missing. Reactions weren't searched for and no barrier was calculated, so a member with no remark on a lower product may be only metastable too. Members can also differ in their cell, as each one's coverage shows, and unlike surfaces in their slab's thickness and in how fully they're ended."], "members": [{"member": "AlMe3", "note": "0.8 per nm²; C bonded to the surface's Hf at 2.42 Å; counted from the monomer, though its vapour can be largely dimers; its class is unchecked against measurements", "r²SCAN+rVV10": -2.17, "rev-vdW-DF2": -1.65, "RPBE-D3": -1.48, "HSE06-D3": -2.23, "ωB97M-V": -2.16}, {"member": "AlMe2Cl", "note": "0.8 per nm²; Cl bonded to the surface's Hf at 2.68 Å; counted from the monomer, though its vapour can be largely dimers; its class is unchecked against measurements", "r²SCAN+rVV10": -2.45, "rev-vdW-DF2": -2.07, "RPBE-D3": -1.95, "HSE06-D3": -2.59, "ωB97M-V": -2.46}, {"member": "AlMeCl2", "note": "0.8 per nm²; Cl bonded to the surface's Hf at 2.58 Å, hydrogen-bonded, with 1 Hf–O bond of the slab opened; counted from the monomer, though its vapour can be largely dimers; its class is unchecked against measurements", "r²SCAN+rVV10": -3.22, "rev-vdW-DF2": -2.74, "RPBE-D3": -2.46, "HSE06-D3": -3.38, "ωB97M-V": -3.26}, {"member": "AlCl3", "note": "0.8 per nm²; Cl bonded to the surface's Hf at 2.62 Å; counted from the monomer, though its vapour can be largely dimers; its class is unchecked against measurements", "r²SCAN+rVV10": -3.42, "rev-vdW-DF2": -2.95, "RPBE-D3": -2.66, "HSE06-D3": -3.66, "ωB97M-V": -3.44}], "agreement": {"margin": 0.05, "all methods": {"on_each_member's_sign": {"agree": 4, "disagree": 0}, "on_each_pair's_order": {"agree": 6, "disagree": 0}}, "rev-vdW-DF2 against r²SCAN+rVV10": {"on_each_member's_sign": {"agree": 4, "disagree": 0}, "on_each_pair's_order": {"agree": 6, "disagree": 0}, "mean_difference": 0.463, "mean_absolute_difference_as_percent_of_the_mean_size": 16.4, "mean_absolute_difference_in_changes_between_members_as_percent_of_their_mean_size": 9.5}, "RPBE-D3 against r²SCAN+rVV10": {"on_each_member's_sign": {"agree": 4, "disagree": 0}, "on_each_pair's_order": {"agree": 6, "disagree": 0}, "mean_difference": 0.677, "mean_absolute_difference_as_percent_of_the_mean_size": 24.1, "mean_absolute_difference_in_changes_between_members_as_percent_of_their_mean_size": 18.8}, "HSE06-D3 against r²SCAN+rVV10": {"on_each_member's_sign": {"agree": 4, "disagree": 0}, "on_each_pair's_order": {"agree": 6, "disagree": 0}, "mean_difference": -0.15, "mean_absolute_difference_as_percent_of_the_mean_size": 5.3, "mean_absolute_difference_in_changes_between_members_as_percent_of_their_mean_size": 12.4}, "ωB97M-V against r²SCAN+rVV10": {"on_each_member's_sign": {"agree": 4, "disagree": 0}, "on_each_pair's_order": {"agree": 6, "disagree": 0}, "mean_difference": -0.015, "mean_absolute_difference_as_percent_of_the_mean_size": 0.7, "mean_absolute_difference_in_changes_between_members_as_percent_of_their_mean_size": 3.5}}}]}